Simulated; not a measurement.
{"formula": "Ca2Pd3Bi4", "space_group": "I4/mmm", "property": "orbital make-up of the electronic states", "method": {"name": "r²SCAN+rVV10, with Löwdin's projections of the states", "program": "our DFT code", "known_error": "In our tests on 61 crystals, our DFT code and VASP agreed within 0.05 eV on a centre and 1 point on a share nine times in ten, but another choice of orbitals often changes a share by 10 to 60% of itself, and typically moves a centre by 0.1 eV, or by 0.3 for an early metal's d and 0.7 for a metal's p."}, "notes": ["Our DFT code projects the states on free atoms' orbitals, made orthogonal by Löwdin's method, and our own script averages over energy, so counts and shares are approximate.", "A shell's centre is the mean energy of the middle 80% of its filled states, over all its element's atoms, and its marks are the means around their 10% and 90% points. Its count includes its share of the bonds, so a formally empty shell has one too.", "Energies are from the Fermi level, and states are counted down to −12 eV, or −17 for Bi 6s and Bi 6p. A shell may have gaps between its marks, so its centre is a mean and needn't be a level. Weight in a distant band can pull a mark far out, and the centre too.", "Densities of states are of both spins, and are converged to about 5%, except beside narrow peaks and in dips. Those at the Fermi level are averaged over about 0.1 eV, so beside a steep edge they take in its tail.", "The rest of the states lies in shells that aren't named, such as most elements' outer s, or in no orbital, as between the atoms. Most metals' empty p shells aren't projected on, so their neighbours' counts and shares take in part of that weight.", "The empty d shell of Ca is projected on for the shares, and not for the counts.", "The d shell of Ca is wide enough to take in part of the neighbours' states, so its weight at the Fermi level can be too high.", "These states are calculated without spin–orbit coupling, which would split Bi 6p."], "values": {"filled_shells": {"Pd 4d": {"electrons_per_atom": 9.4, "centre_eV": -3.18, "lower_mark_eV": -4.5, "upper_mark_eV": -1.8}, "Bi 6s": {"electrons_per_atom": 1.8, "centre_eV": -11.2, "lower_mark_eV": -12.4, "upper_mark_eV": -5.8}, "Bi 6p": {"electrons_per_atom": 3.6, "centre_eV": -3.01, "lower_mark_eV": -5.3, "upper_mark_eV": -0.7}}, "states_at_the_fermi_level_per_eV_per_atom": 0.42, "mean_states_per_eV_per_atom_in_ranges_from_the_fermi_level": {"−1.5 to 0 eV": 0.53, "−0.3 to 0 eV": 0.36, "0 to 0.3 eV": 0.44, "0 to 1.5 eV": 0.34}, "shares_at_the_fermi_level_percent": {"Bi 6p": 52, "Pd 4d": 21, "Ca 3d": 15, "Bi 6s": 3, "the rest": 9}, "states_at_the_fermi_level_per_eV_per_atom_of_its_element": {"Ca 3d": 0.29, "Pd 4d": 0.26, "Bi 6s": 0.032, "Bi 6p": 0.49}}, "structure": {"cell": {"a": 4.65, "c": 41.646}, "sites": [["Ca", "4e", 0, 0, 0.0513], ["Ca", "4e", 0, 0, 0.1871], ["Pd", "4c", 0, 0.5, 0], ["Pd", "4d", 0, 0.5, 0.25], ["Pd", "4e", 0, 0, 0.3475], ["Bi", "4e", 0, 0, 0.284], ["Bi", "4e", 0, 0, 0.4609], ["Bi", "8g", 0, 0.5, 0.1168]], "relaxed_in": "r²SCAN+rVV10", "starting_structure": "a guess, made by putting other elements into another crystal's structure, and relaxing or resizing it with learned potentials"}, "ground_state": {"method": "r²SCAN+rVV10", "program": "our DFT code", "energy_above_hull_meV_per_atom": 37, "magnetic_order": "none"}, "notes_on_the_results": {"notes": ["Within 1.5 eV of the Fermi level the density of states, per eV and atom and averaged over about 0.1 eV, is highest (0.74) at −1.15 eV. Within 1.5 eV of the Fermi level it is lowest (0.20) at +1.45 eV."]}, "run_times": {"this_property": ["Our DFT code, r²SCAN+rVV10 single point with density of states, 2 runs (18 atoms, 8×8×8 k-mesh, 14×14×14 k-mesh for the density of states): 2.1 to 4.6 min each on 16 vCPUs.", "Of these, the runs added for the analysis of the shells (methods run: r²SCAN+rVV10) used 33 vCPU-minutes.", "Of these, the runs added for the analysis of the Fermi level (methods run: r²SCAN+rVV10) used 74 vCPU-minutes.", "A calculation may also rest on runs that weren't added for it."]}}